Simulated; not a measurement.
{"material": "P6₃/mcm Hf₅Si₃(10-10) on R-3m RbSmO₂(10-14)", "family": "metals on semiconductors and insulators", "design": {"substrate": "RbSmO2", "film": "Hf5Si3", "fit": 1}, "method": "One abrupt interface between two stoichiometric slabs in vacuum, at 0 K, with the film strained to the substrate. Indices are on the axes of each space group's standard setting. Each crystal was relaxed beforehand in r²SCAN+rVV10 in VASP. The learned potential PET-MAD ranked its faces and endings, and with D3 chose the arrangement, and but for magnetic metals and some other magnets set the film's thinning and inner displacements and each slab's far face, which DFT holds as they are. r²SCAN+rVV10 in our DFT code (PAW, 480 eV, dipole correction) relaxed up to 6 Å on each side of the interface, and the same atoms of each slab alone, for up to three pairs of endings. The values are those of the pair with the highest work of separation less the cost of its two cuts, which is the potential's less what the bare slabs gain in DFT. Band edges are those of the unstrained bulk crystals in HSE06, plus any spin–orbit shift from r²SCAN in VASP, lined up by the atoms' potentials in each slab's middle, and followed to the interface along any field there.", "check_against_measurements": {"summary": "The barriers were compared with published measurements on 249 pairs, whatever face was measured and with a pair's two barriers related by its measured gap, and were 0.45 eV off for electrons and 0.53 for holes (root mean square), with the largest misses on wide gaps. Their differences between two substrates under one metal beat predicting none, though for electrons only narrowly without the gaps of over 5 eV, but those between two metals on one substrate didn't: they were 0.44 eV off against 0.38, though 70% of those measured at 0.2 eV or more had the right sign. The works were compared with those of 62 pairs, mostly from liquid drops on ceramics or glass and then raised by 28% (the median by which the solid metals' calculated surface energies exceed their liquids' measured surface tensions), and were 0.76 J/m² too high on average, most of all on nitrides, SiC and diamond, and their differences were worse than predicting none (1.04 against 0.54 J/m²). The dipole is unchecked. Where two metals' barriers were calculated to differ by 0.65 eV or more, the measured difference was typically a third of that, so a ranking of metals is the calculation's, and may not hold in real contacts. The 25 electron barriers that were calculated at 0.6 eV or less, with 1.5 eV or more for holes, were 0.5 eV too low on average. About a fifth of the library was added after this comparison: most of its magnets, ordered alloys and semimetals, every crystal of over 24 atoms, and those with Pr, Nd or a noble gas. Eleven electron barriers with those metals, seven of them Cr's, were then 0.77 eV off, or 0.43 without Cr on BN, which was 2.2 eV too low. Three more were stopped unfinished.", "properties": {"electron barrier": {"bar": "missed, with an error in a change of substrate of 0.63 eV, against a bar of 0.40 and 1.31 for predicting no change", "least_change_taken_as_resolved": "0.65 eV"}, "hole barrier": {"bar": "missed, with an error in a change of substrate of 0.80 eV, against a bar of 0.40 and 1.71 for predicting no change", "least_change_taken_as_resolved": "0.8 eV"}}, "failed": {"a barrier's change between two metals on one substrate": "an error of 0.44 eV, against a bar of 0.40 and 0.38 for predicting no change", "work of separation": "an error in a change of 1.04 J/m², against a bar of 0.45 and 0.54 for predicting no change"}}, "known_limit": "Against measurements of liquid metals on crystals with a gap, this method's works of separation did worse than predicting no change. They are those of ideal, clean faces, and can be many times the measured ones, above all on diamond, SiC and nitrides. Where our DFT code holds a lanthanide's 4f shell in the core, it uses pslibrary's PAW files with an added f projector. That projector was set by agreement with VASP, so a repeat in VASP isn't wholly independent.", "warnings": ["The 4f electrons of Sm are held in the core, as for a trivalent atom, by pslibrary's PAW files with an added f projector that was set by agreement with VASP.", "Nothing tests how far the two crystals would react in time, or whether this interface could be grown. Other faces, endings or oxygen contents can give very different values."], "caution": "Some of these results are doubtful; see the notes after them.", "substrate": {"formula": "RbSmO2", "space_group": "R-3m", "lattice_lengths_A": [3.572, 3.572, 19.51], "face": "(10-14)", "cells_in_the_ending": 1, "outer_planes_before_relaxing": "RbSmO, O at 0.5 Å, RbSmO at 2.8 Å", "on_the_relaxed_bare_face": "each element's outermost atom lies at a depth of 0.0 Å for Rb, 0.2 Å for O and 0.4 Å for Sm", "hse06_gap_eV": 4.88, "r2scan_rvv10_gap_without_spin_orbit_coupling_eV": 3.89, "spin_orbit_coupling_included": true, "bare_ionisation_energy_eV": 4.72, "bare_electron_affinity_eV": -0.17}, "film": {"formula": "Hf5Si3", "space_group": "P6_3/mcm", "lattice_lengths_A": [7.846, 7.846, 5.456], "face": "(10-10)", "cells_in_the_ending": 1, "outer_planes_before_relaxing": "Si₂, Hf₂ at 0.4 Å, Hf₂ at 0.9 Å, Hf₂Si₂ at 2.7 Å", "on_the_relaxed_bare_face": "each element's outermost atom lies at a depth of 0.0 Å for Si and 0.4 Å for Hf", "note": "The lattice lengths are the unstrained crystal's, and the bare levels the strained film's.", "bare_work_function_eV": 4.53}, "fit": "2 cells of Hf₅Si₃(10-10) on 3 of RbSmO₂(10-14), with [1-210] along [20-2-1], in 82.5 Å² and 148 atoms; the film is strained by −1.8% and −1.8% in the plane and +1.1% along its normal", "values": {"electron_barrier_eV": 0.83, "hole_barrier_eV": 4.05, "work_of_separation_J_per_m2": 1.38, "shortest_distance_across_A": 2.05, "interface_dipole_eV": 3.87}, "standard_errors": {"work_of_separation_J_per_m2": 0.05, "electron_barrier_eV": 0.14, "hole_barrier_eV": 0.14, "interface_dipole_eV": 0.4, "shortest_distance_across_A": 0.01}, "definitions": {"electron_barrier_eV": "The substrate's conduction edge less the Fermi level.", "hole_barrier_eV": "The Fermi level less the substrate's valence edge.", "work_of_separation_J_per_m2": "The energy to part the interface into two relaxed slabs, with the film still strained.", "shortest_distance_across_A": "The shortest distance between an atom of the substrate and one of the film.", "interface_dipole_eV": "How far joining raises the film's levels against the substrate's, from where a common vacuum level puts them.", "standard_errors": "Rough allowances for tied endings, a field in a slab, charge in r²SCAN's bands or a semimetal's gap on the k-mesh. They aren't statistical, and leave out the method's own error."}, "search": ["the learned potential PET-MAD, with D3's dispersion, relaxed 30 placings of 3 pairs of endings, and has a work of separation of 1.52 J/m² for this one", "RbSmO₂ ends, before relaxing and in one cell of its face, in RbSmO, O at 0.5 Å, RbSmO at 2.8 Å", "Hf₅Si₃ ends, before relaxing and in one cell of its face, in Si₂, Hf₂ at 0.4 Å, Hf₂ at 0.9 Å, Hf₂Si₂ at 2.7 Å", "the potential has no spin, and was given Y in place of Sm"], "other_endings": ["in the same DFT with Hf₅Si₃ ending in Hf₂, Hf₂ at 0.5 Å, Si₂ at 0.9 Å, Si₂ at 2.4 Å, which ranks 0.03 J/m² behind: electron barrier 1.10 eV, hole barrier 3.78 eV, dipole +3.07 eV and work of separation 1.48 J/m², with a bare work function of 4.00 eV for Hf₅Si₃ and Hf–O nearest across (its joined cell's furthest atom, of O, moved 2.12 Å; less sure, for a field in a slab, a rearranged joined cell and the start of a reaction or of mixing)", "in the same DFT with Hf₅Si₃ ending in Hf₂Si₂, Hf₂ at 1.7 Å, Hf₂ at 2.3 Å, Si₂ at 2.7 Å, which ranks 0.14 J/m² behind: electron barrier 0.00 eV, hole barrier 4.89 eV, dipole +3.96 eV and work of separation 1.37 J/m², with a bare work function of 3.78 eV for Hf₅Si₃ and Hf–O nearest across (its joined cell's furthest atom, of O, moved 1.36 Å; less sure, for a field in a slab, a negative barrier, a rearranged joined cell and the start of a reaction or of mixing)", "another pair of endings ties with the first, in this ranking or in the potential's alone, so its values could have come first"], "bonding": "shortest distance across 2.05 Å (Hf–O, the film's atom first); contacts within 1.17 times their covalent radii and 0.7 Å of both atoms' shortest: Hf–O 4.8 per nm² at 2.05–2.30 Å, Si–Sm 2.4 per nm² at 3.07 Å, Si–Rb 3.6 per nm² at 3.12–3.37 Å, Hf–Rb 2.4 per nm² at 3.71 Å, Hf–Sm 1.2 per nm² at 3.84 Å", "structure": {"cell_A": [[0.0, 7.701, 0.0], [-10.716, 0.0, 0.0], [0.0, 0.0, 44.8]], "symbols": "O Rb Sm O O Rb Sm O O Rb Sm O O Rb Sm O O Rb Sm O O Rb Sm O O Rb Sm O O Rb Sm O O Rb Sm O O Rb Sm O O Rb Sm O O Rb Sm O O Rb Sm O O Rb Sm O O Rb Sm O O Rb Sm O O Rb Sm O O Rb Sm O O Rb Sm O O Rb Sm O O Rb Sm O Si Si Hf Hf Hf Hf Hf Hf Si Si Hf Hf Hf Hf Si Si Si Si Hf Hf Hf Hf Hf Hf Si Si Hf Hf Hf Hf Si Si Si Si Hf Hf Hf Hf Hf Hf Si Si Hf Hf Hf Hf Si Si Si Si Hf Hf Hf Hf Hf Hf Si Si Hf Hf Hf Hf Si Si", "substrate_atoms": 84, "positions_from_the_learned_potential_A": [[-5.36, 0.28, 7.29], [-7.14, 5.52, 7.04], [-7.15, 1.64, 7.53], [-5.36, 3.22, 7.64], [-7.14, 1.85, 9.69], [-5.35, 7.12, 9.91], [-5.36, 3.37, 9.9], [-7.14, 4.83, 10.18], [-5.36, 3.38, 12.21], [-7.14, 1.07, 12.45], [-7.14, 4.92, 12.45], [-5.36, 6.47, 12.69], [-3.57, 5.03, 14.82], [-5.36, 2.73, 15.06], [-5.36, 6.58, 15.06], [-7.14, 0.43, 15.3], [-5.36, 6.69, 17.44], [-7.14, 4.39, 17.68], [-7.14, 0.54, 17.68], [-5.36, 2.08, 17.91], [-3.57, 0.67, 19.96], [-5.32, 5.97, 20.28], [-5.35, 2.14, 20.16], [-7.14, 3.66, 20.55], [-5.35, 2.15, 22.39], [-7.15, 7.53, 22.65], [-7.14, 3.43, 22.8], [-5.43, 4.96, 23.41], [-1.79, 0.28, 7.29], [-3.56, 5.52, 7.04], [-3.58, 1.64, 7.53], [-1.79, 3.22, 7.64], [-3.57, 1.85, 9.69], [-1.78, 7.12, 9.91], [-1.79, 3.37, 9.9], [-3.57, 4.83, 10.18], [-1.79, 3.38, 12.21], [-3.57, 1.07, 12.45], [-3.57, 4.92, 12.45], [-1.79, 6.47, 12.69], [-0.0, 5.03, 14.82], [-1.79, 2.73, 15.06], [-1.79, 6.58, 15.06], [-3.57, 0.43, 15.3], [-1.79, 6.69, 17.44], [-3.57, 4.39, 17.68], [-3.57, 0.54, 17.68], [-1.79, 2.08, 17.91], [-10.72, 0.67, 19.96], [-1.77, 6.09, 20.28], [-1.78, 2.15, 20.21], [-3.55, 3.69, 20.61], [-1.78, 2.18, 22.46], [-3.71, 7.66, 23.05], [-3.6, 3.44, 22.86], [-1.77, 4.67, 24.06], [-8.93, 0.28, 7.29], [-10.71, 5.52, 7.04], [-0.0, 1.64, 7.53], [-8.93, 3.22, 7.64], [-0.0, 1.85, 9.69], [-8.93, 7.12, 9.91], [-8.93, 3.37, 9.9], [-0.0, 4.83, 10.18], [-8.93, 3.38, 12.21], [-10.72, 1.07, 12.45], [-10.72, 4.92, 12.45], [-8.93, 6.47, 12.69], [-7.14, 5.03, 14.82], [-8.93, 2.73, 15.06], [-8.93, 6.58, 15.06], [-10.72, 0.43, 15.3], [-8.93, 6.69, 17.44], [-10.72, 4.39, 17.68], [-10.72, 0.54, 17.68], [-8.93, 2.08, 17.91], [-7.14, 0.67, 19.94], [-8.95, 5.99, 20.26], [-8.94, 2.15, 20.16], [-0.01, 3.69, 20.61], [-8.93, 2.15, 22.39], [-10.56, 7.65, 23.05], [-10.68, 3.45, 22.86], [-8.85, 4.96, 23.43], [-4.45, 6.44, 37.76], [-1.77, 3.41, 37.76], [-0.43, 1.08, 37.39], [-3.1, 1.07, 37.39], [-1.77, 5.92, 36.92], [-4.45, 3.93, 36.92], [-4.44, 6.79, 35.06], [-1.76, 3.06, 35.06], [-4.44, 1.92, 35.11], [-1.76, 0.23, 35.11], [-4.44, 3.94, 33.35], [-1.76, 5.91, 33.35], [-0.42, 1.07, 32.82], [-3.1, 1.07, 32.82], [-1.76, 3.43, 32.41], [-4.44, 6.42, 32.41], [-4.44, 2.57, 30.91], [-1.76, 7.28, 30.91], [-0.42, 4.92, 30.5], [-3.11, 4.92, 30.5], [-1.76, 2.06, 29.97], [-4.45, 0.08, 29.97], [-4.44, 2.97, 28.27], [-1.76, 6.88, 28.32], [-4.48, 5.71, 28.18], [-1.76, 4.12, 28.22], [-4.45, 0.12, 26.61], [-1.76, 2.09, 26.54], [-0.48, 4.95, 25.89], [-3.04, 4.95, 25.9], [-1.77, 7.36, 25.75], [-4.42, 2.57, 25.63], [-9.81, 6.44, 37.76], [-7.13, 3.41, 37.76], [-5.78, 1.08, 37.39], [-8.46, 1.07, 37.39], [-7.12, 5.92, 36.92], [-9.8, 3.93, 36.92], [-9.8, 6.79, 35.06], [-7.12, 3.06, 35.06], [-9.8, 1.92, 35.11], [-7.12, 0.23, 35.11], [-9.8, 3.94, 33.35], [-7.12, 5.91, 33.35], [-5.78, 1.07, 32.82], [-8.46, 1.07, 32.82], [-7.12, 3.43, 32.41], [-9.8, 6.42, 32.41], [-9.8, 2.57, 30.91], [-7.12, 7.28, 30.91], [-5.79, 4.92, 30.49], [-8.45, 4.92, 30.49], [-7.12, 2.08, 29.93], [-9.79, 0.08, 29.97], [-9.8, 2.97, 28.27], [-7.12, 6.92, 28.31], [-9.76, 5.71, 28.18], [-7.12, 4.17, 28.11], [-9.8, 0.11, 26.6], [-7.12, 2.17, 26.41], [-5.71, 5.01, 25.45], [-8.53, 5.0, 25.47], [-7.11, 7.35, 25.71], [-9.82, 2.56, 25.63]], "relaxed_positions_A": [[-5.36, 0.28, 7.29], [-7.14, 5.52, 7.04], [-7.15, 1.64, 7.53], [-5.36, 3.22, 7.64], [-7.14, 1.85, 9.69], [-5.35, 7.12, 9.91], [-5.36, 3.37, 9.9], [-7.14, 4.83, 10.18], [-5.36, 3.38, 12.21], [-7.14, 1.07, 12.45], [-7.14, 4.92, 12.45], [-5.36, 6.47, 12.69], [-3.57, 5.03, 14.82], [-5.36, 2.73, 15.06], [-5.36, 6.58, 15.06], [-7.14, 0.43, 15.3], [-5.36, 6.69, 17.44], [-7.14, 4.39, 17.68], [-7.14, 0.54, 17.68], [-5.36, 2.08, 17.91], [-3.57, 0.63, 20.03], [-5.34, 6.02, 20.38], [-5.34, 2.17, 20.27], [-7.14, 3.73, 20.66], [-5.33, 2.13, 22.54], [-7.14, 7.53, 22.85], [-7.14, 3.46, 23.0], [-5.43, 5.08, 23.58], [-1.79, 0.28, 7.29], [-3.56, 5.52, 7.04], [-3.58, 1.64, 7.53], [-1.79, 3.22, 7.64], [-3.57, 1.85, 9.69], [-1.78, 7.12, 9.91], [-1.79, 3.37, 9.9], [-3.57, 4.83, 10.18], [-1.79, 3.38, 12.21], [-3.57, 1.07, 12.45], [-3.57, 4.92, 12.45], [-1.79, 6.47, 12.69], [0.0, 5.03, 14.82], [-1.79, 2.73, 15.06], [-1.79, 6.58, 15.06], [-3.57, 0.43, 15.3], [-1.79, 6.69, 17.44], [-3.57, 4.39, 17.68], [-3.57, 0.54, 17.68], [-1.79, 2.08, 17.91], [-10.72, 0.63, 20.03], [-1.78, 6.09, 20.35], [-1.78, 2.17, 20.31], [-3.56, 3.76, 20.69], [-1.78, 2.17, 22.59], [-3.68, 7.68, 23.21], [-3.58, 3.53, 23.07], [-1.78, 4.75, 24.21], [-8.93, 0.28, 7.29], [-10.71, 5.52, 7.04], [-0.0, 1.64, 7.53], [-8.93, 3.22, 7.64], [-0.0, 1.85, 9.69], [-8.93, 7.12, 9.91], [-8.93, 3.37, 9.9], [-0.0, 4.83, 10.18], [-8.93, 3.38, 12.21], [-10.72, 1.07, 12.45], [-10.72, 4.92, 12.45], [-8.93, 6.47, 12.69], [-7.14, 5.03, 14.82], [-8.93, 2.73, 15.06], [-8.93, 6.58, 15.06], [-10.72, 0.43, 15.3], [-8.93, 6.69, 17.44], [-10.72, 4.39, 17.68], [-10.72, 0.54, 17.68], [-8.93, 2.08, 17.91], [-7.14, 0.64, 20.03], [-8.95, 6.02, 20.38], [-8.94, 2.17, 20.27], [-0.01, 3.76, 20.69], [-8.95, 2.13, 22.54], [-10.61, 7.68, 23.2], [-10.7, 3.53, 23.07], [-8.85, 5.08, 23.59], [-4.46, 6.57, 38.02], [-1.78, 3.54, 38.02], [-0.44, 1.21, 37.65], [-3.12, 1.2, 37.64], [-1.78, 6.05, 37.18], [-4.46, 4.05, 37.18], [-4.45, 6.92, 35.32], [-1.77, 3.19, 35.31], [-4.45, 2.04, 35.37], [-1.77, 0.36, 35.37], [-4.45, 4.07, 33.6], [-1.77, 6.03, 33.6], [-0.43, 1.2, 33.08], [-3.11, 1.2, 33.08], [-1.77, 3.55, 32.67], [-4.45, 6.55, 32.67], [-4.45, 2.7, 31.17], [-1.77, 7.4, 31.17], [-0.43, 5.05, 30.75], [-3.12, 5.05, 30.75], [-1.77, 2.18, 30.22], [-4.46, 0.21, 30.21], [-4.46, 3.09, 28.52], [-1.77, 6.99, 28.56], [-4.46, 5.86, 28.42], [-1.77, 4.24, 28.46], [-4.45, 0.23, 26.82], [-1.77, 2.16, 26.85], [-0.5, 5.06, 26.09], [-3.05, 5.06, 26.09], [-1.78, 7.44, 25.98], [-4.44, 2.71, 25.89], [-9.82, 6.57, 38.02], [-7.14, 3.54, 38.02], [-5.8, 1.21, 37.65], [-8.48, 1.2, 37.64], [-7.14, 6.05, 37.18], [-9.82, 4.05, 37.18], [-9.81, 6.92, 35.32], [-7.13, 3.19, 35.31], [-9.81, 2.04, 35.37], [-7.13, 0.36, 35.37], [-9.81, 4.07, 33.6], [-7.13, 6.03, 33.6], [-5.79, 1.2, 33.08], [-8.47, 1.2, 33.08], [-7.13, 3.55, 32.67], [-9.81, 6.55, 32.67], [-9.81, 2.7, 31.17], [-7.13, 7.4, 31.17], [-5.8, 5.05, 30.72], [-8.47, 5.05, 30.72], [-7.13, 2.19, 30.18], [-9.81, 0.21, 30.21], [-9.8, 3.09, 28.52], [-7.13, 7.05, 28.54], [-9.8, 5.86, 28.42], [-7.13, 4.27, 28.36], [-9.82, 0.23, 26.82], [-7.13, 2.28, 26.65], [-5.72, 5.12, 25.62], [-8.55, 5.12, 25.62], [-7.13, 7.44, 25.96], [-9.82, 2.71, 25.89]], "largest_force_eV_per_A": 0.059}, "notes_on_the_results": {"warnings": ["The slab of RbSmO₂ carries a field, by which its levels are put 0.27 eV lower at the interface than in its middle. The values are less sure for that.", "The joined cell has rearranged, moving an atom of O in RbSmO₂ by 1.2 Å, and another search could end elsewhere."]}, "run_times": ["structure search with the learned potential PET-MAD and D3 (148 atoms): 385 s on 16 vCPUs (AMD EPYC).", "r²SCAN+rVV10 potentials and edges of a bulk crystal in our DFT code (4 atoms): 6 s on 16 vCPUs (Intel Xeon).", "HSE06 band edges of a bulk crystal in our DFT code (4 atoms): 40 s on 16 vCPUs (AMD EPYC).", "r²SCAN+rVV10 relaxation of a slab in our DFT code, 3 runs (148 atoms): 3,859 to 5,720 s each on 16 vCPUs (Intel Xeon).", "r²SCAN+rVV10 relaxation of a slab in our DFT code, 5 runs (148 atoms): 5,378 to 20,685 s each on 16 vCPUs (Intel Xeon).", "r²SCAN+rVV10 single point of a slab in our DFT code, 3 runs (148 atoms): 1,765 to 2,484 s each on 60 vCPUs (Intel Xeon).", "r²SCAN+rVV10 relaxation of a slab in our DFT code, 4 runs (64 to 84 atoms): 55 to 88 s each on 16 vCPUs (Intel Xeon).", "r²SCAN+rVV10 single point of a slab in our DFT code, 4 runs (64 to 84 atoms): 64 to 301 s each on 16 vCPUs (AMD EPYC, Intel Xeon).", "r²SCAN+rVV10 single point of a slab in our DFT code, with no result as it stopped with an error, 6 runs: 769 to 1,790 s each on 16 vCPUs (Intel Xeon)."]}